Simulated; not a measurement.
{"title": "I dissolved in RuO₂, between its sites and at its vacancies", "series": ["I in conducting borides, oxides and phosphides, at vacancies", "I in conducting borides, oxides and phosphides, between the sites", "Light impurities in RuO₂, at O vacancies", "Light impurities in RuO₂, at Ru vacancies", "Light impurities in RuO₂, between the sites"], "method": "Plane-wave PAW DFT in VASP 6.6.1, in a neutral periodic cell of the ideal crystal, of fixed size, with no spin–orbit coupling. The supercells have no spin, though PBEsol tested the guest's main structures for a moment. The learned potentials PET-MAD-S 1.6 and PET-OMat-S 1.0 proposed structures and shaped the optimiser's steps, and give none of the values. r²SCAN relaxed them with quicker settings: a coarse 2×2×2 k-mesh, a smearing of 0.2 eV, a cutoff of 400 eV, and softer PAW datasets, some with fewer semicore shells. Those also gave the guest's force constants, by central differences with the host held still. Its final energies are single points at 500 eV, with the recommended or harder datasets, on a 5×5×5 mesh in the coarse mesh's density (Harris's energy), extrapolated from a smearing of 0.1 eV to none. For those each structure was given any symmetry that it had within 0.1 Å, and stretched to those datasets' lattice, which was relaxed at 800 eV. r²SCAN+rVV10, PBEsol and RPBE gave single points at those structures on the coarse mesh, stretched to each one's own lattice (for r²SCAN+rVV10 only to first order, by the pressure), and take r²SCAN's correction for the mesh and its force constants. Each relaxed its own gases and elements.", "search": "Each potential relaxed the guest from starts all over the crystal and within 2.8 Å of each vacancy, and shook the lowest forms. Forms with a neighbour of another element in the vacancy, and the guest at that neighbour's site, were also sought. r²SCAN screened the unlike low ones by single points, and relaxed the likeliest. A lower form can be missed, and the guest meets no other defect or guest. Twenty random cases were searched again, harder and from another seed but with the same potentials. They gave no lower interstitial, and one trap that was 0.04 eV lower. ", "definitions": "A solution energy is that of putting one guest atom in the crystal, in the lowest form found, and is positive where that costs energy. It's static unless it has the zero-point energies, of the guest and the gas alone. At a vacancy the guest may take the empty site or lie beside it, and the removed atom joins its own pure element (O₂ gas; hexagonal close-packed Ru), so those energies are lower in a crystal that is poor in that element, and the sites are not for one equilibrium. A binding energy is that gained when an interstitial guest meets a vacancy that is already there. A solubility is the guests per host atom in equilibrium with 1 bar of each named gas, for an ideal gas and guests that don't meet. Above about −2 it only says how far the guest's activity must fall for the solution to be dilute, and any compound that the guest forms with the host would cap it. Values at a temperature count the guest's own harmonic vibrations and its equivalent places, but not the host's vibrations, expansion, melting or changes of phase, which can be worth a decade or two. A relaxation volume is the defect's swelling of the crystal at a fixed shape: the rise in the cell's pressure times its volume, over the bulk modulus for an even scaling of the perfect crystal. A free crystal's can differ much where the crystal is anisotropic or its atoms shift under pressure, and a small one even in sign. The strain energy is roughly what the even swelling would release, and hasn't been taken off.", "known_errors": "We found no sound measurement for this sort of guest and host, so these values are unchecked. In tests, a still finer mesh moved solution and binding energies by up to 0.07 eV (6%) in eight cases, harder datasets at 600 eV by up to 0.04 eV (1%) in six, and a self-consistent density moved five solution energies by up to 0.03 eV (1%). Seventeen metals' vacancies were within 3% of a second program's. The fine mesh's own correction can be 0.6 eV (20 to 60%), so the other methods, which borrow it, aren't wholly independent. The cell's size wasn't tested. Relaxation volumes come from the coarse mesh, and were up to 12% off for five interstitials, and probably about 20% for copper's vacancy, though one doubtful test gave 50%.", "doubts": ["In tests with spin in another program, r²SCAN gave this crystal moments, alone or around a vacancy, which are probably an error of that functional. These runs leave them out.", "Some of these results are doubtful; see the notes after them."], "host": {"name": "RuO₂", "structure": "rutile", "space_group": "P4_2/mnm (136)", "r²SCAN lattice constants, Å": [4.482, 4.482, 3.11], "r²SCAN bulk modulus, under a uniform stretch with no relaxation, GPa": 290, "supercell": "144 sites, about 13 Å or more from their images", "formation energy, eV per atom": {"r²SCAN": -1.17, "r²SCAN+rVV10": -1.22, "PBEsol": -1.11, "RPBE": -0.84}, "r²SCAN mean Bader charges, e": {"Ru": 1.82, "O": -0.91}}, "forms": {"as an interstitial": {"solution energy, eV": {"from I₂ gas": {"static": {"r²SCAN": 6.75, "r²SCAN+rVV10": 6.5, "PBEsol": 6.57, "RPBE": 7.06}, "with zero-point energies": {"r²SCAN": 6.78, "r²SCAN+rVV10": 6.54, "PBEsol": 6.6, "RPBE": 7.1}}, "from HI, leaving H₂": {"static": {"r²SCAN": 6.83, "r²SCAN+rVV10": 6.57, "PBEsol": 6.66, "RPBE": 7.1}, "with zero-point energies": {"r²SCAN": 6.86, "r²SCAN+rVV10": 6.6, "PBEsol": 6.69, "RPBE": 7.14}}}, "agreement": "r²SCAN, r²SCAN+rVV10, PBEsol and RPBE put the static solution energy from I₂ gas from 6.50 to 7.06 eV, a spread of 8% of r²SCAN's value.", "log₁₀ of the solubility in this form": {"under I₂": {"100 °C": {"r²SCAN": -96.5, "r²SCAN+rVV10": -93.2, "PBEsol": -94.1, "RPBE": -100.8}, "400 °C": {"r²SCAN": -55.7, "r²SCAN+rVV10": -53.9, "PBEsol": -54.4, "RPBE": -58.1}, "800 °C": {"r²SCAN": -36.7, "r²SCAN+rVV10": -35.6, "PBEsol": -35.9, "RPBE": -38.2}}, "under HI and H₂": {"100 °C": {"r²SCAN": -98.2, "r²SCAN+rVV10": -94.8, "PBEsol": -95.9, "RPBE": -102.0}, "400 °C": {"r²SCAN": -56.9, "r²SCAN+rVV10": -54.9, "PBEsol": -55.6, "RPBE": -58.9}, "800 °C": {"r²SCAN": -37.6, "r²SCAN+rVV10": -36.4, "PBEsol": -36.8, "RPBE": -38.9}}}, "r²SCAN's lowest form": {"form": "The guest is on a site of Ru, 0.08 Å from its centre. An atom of Ru (4.1 Å from the guest) lies off the sites, or shares one.", "guest's nearest atoms' distances, Å": {"O": [1.93, 1.98, 1.99, 2.04, 2.05, 2.34]}, "guest's Bader charge, e": 2.68, "guest's Bader volume, Å³": 12.3, "quanta of the guest's vibrations, meV": [24, 27, 30], "relaxation volume, Å³": 20.4, "strain energy of the fixed cell, eV": 0.25, "atoms around the guest (x y z from it, Å)": "O 0.89 0.90 -1.46; O 1.52 -1.26 0.01; O -1.31 1.50 0.01; O -0.81 -0.89 -1.65; O 0.89 1.01 1.55; O -0.74 -1.11 1.93; Ru 0.04 0.04 -3.15; Ru 0.05 0.25 3.20; O -3.03 -1.32 0.04; O -1.37 -3.11 0.04"}}, "at the O vacancy": {"lone vacancy's formation energy, eV": {"r²SCAN": 3.98, "r²SCAN+rVV10": 4.15, "PBEsol": 3.93, "RPBE": 3.19}, "solution energy, with the making of the vacancy, eV": {"from I₂ gas": {"static": {"r²SCAN": 7.46, "r²SCAN+rVV10": 7.38, "PBEsol": 6.96, "RPBE": 6.83}, "with zero-point energies": {"r²SCAN": 7.49, "r²SCAN+rVV10": 7.41, "PBEsol": 7.0, "RPBE": 6.86}}, "from HI, leaving H₂": {"static": {"r²SCAN": 7.54, "r²SCAN+rVV10": 7.45, "PBEsol": 7.05, "RPBE": 6.86}, "with zero-point energies": {"r²SCAN": 7.57, "r²SCAN+rVV10": 7.48, "PBEsol": 7.08, "RPBE": 6.9}}}, "binding energy, eV": {"static": {"r²SCAN": 3.27, "r²SCAN+rVV10": 3.28, "PBEsol": 3.54, "RPBE": 3.42}, "with zero-point energies": {"r²SCAN": 3.27, "r²SCAN+rVV10": 3.28, "PBEsol": 3.54, "RPBE": 3.42}}, "agreement": "r²SCAN, r²SCAN+rVV10, PBEsol and RPBE put the static binding energy from 3.27 to 3.54 eV, a spread of 8% of r²SCAN's value.", "log₁₀ of the vacancies per host atom that would trap half of the guests": {"100 °C": {"r²SCAN": -44.1, "r²SCAN+rVV10": -44.3, "PBEsol": -47.8, "RPBE": -46.2}, "400 °C": {"r²SCAN": -24.5, "r²SCAN+rVV10": -24.6, "PBEsol": -26.5, "RPBE": -25.6}, "800 °C": {"r²SCAN": -15.4, "r²SCAN+rVV10": -15.4, "PBEsol": -16.6, "RPBE": -16.1}}, "in r²SCAN": {"form": "The guest is on a site of O, 0.41 Å from its centre.", "guest's nearest atoms' distances, Å": {"Ru": [2.34, 2.35, 2.35], "O": [2.66, 2.71, 2.71, 2.74, 2.74, 2.81, 3.03, 3.03]}, "guest's Bader charge, e": 0.41, "guest's Bader volume, Å³": 19.6, "quanta of the guest's vibrations, meV": [12, 30, 38], "relaxation volume, Å³": 19.7, "strain energy of the fixed cell, eV": 0.23, "atoms around the guest (x y z from it, Å)": "Ru -1.97 -1.26 0.00; Ru 0.77 1.35 1.77; Ru 0.77 1.35 -1.77; O 1.56 2.15 0.00; O -0.85 -2.03 1.59; O -0.85 -2.03 -1.59; O 2.20 -0.04 1.63; O 2.20 -0.04 -1.63; O 1.54 -2.35 0.00; O -2.58 -0.22 1.57; O -2.58 -0.22 -1.57; Ru 2.99 -0.97 0.00; O -0.66 2.65 1.59; O -0.66 2.65 -1.59; O -0.20 0.35 3.18; O -0.20 0.35 -3.18"}}, "at the Ru vacancy": {"lone vacancy's formation energy, eV": {"r²SCAN": 3.8, "r²SCAN+rVV10": 3.97, "PBEsol": 3.07, "RPBE": 2.35}, "solution energy, with the making of the vacancy, eV": {"from I₂ gas": {"static": {"r²SCAN": 4.19, "r²SCAN+rVV10": 3.93, "PBEsol": 3.62, "RPBE": 4.22}, "with zero-point energies": {"r²SCAN": 4.23, "r²SCAN+rVV10": 3.96, "PBEsol": 3.65, "RPBE": 4.26}}, "from HI, leaving H₂": {"static": {"r²SCAN": 4.27, "r²SCAN+rVV10": 3.99, "PBEsol": 3.7, "RPBE": 4.26}, "with zero-point energies": {"r²SCAN": 4.3, "r²SCAN+rVV10": 4.03, "PBEsol": 3.73, "RPBE": 4.3}}}, "binding energy, eV": {"static": {"r²SCAN": 6.36, "r²SCAN+rVV10": 6.55, "PBEsol": 6.03, "RPBE": 5.18}, "with zero-point energies": {"r²SCAN": 6.36, "r²SCAN+rVV10": 6.55, "PBEsol": 6.03, "RPBE": 5.18}}, "agreement": "r²SCAN, r²SCAN+rVV10, PBEsol and RPBE put the static binding energy from 5.18 to 6.55 eV, a spread of 22% of r²SCAN's value.", "log₁₀ of the vacancies per host atom that would trap half of the guests": {"100 °C": {"r²SCAN": -85.4, "r²SCAN+rVV10": -87.9, "PBEsol": -80.9, "RPBE": -69.5}, "400 °C": {"r²SCAN": -47.1, "r²SCAN+rVV10": -48.5, "PBEsol": -44.6, "RPBE": -38.3}, "800 °C": {"r²SCAN": -29.4, "r²SCAN+rVV10": -30.3, "PBEsol": -27.8, "RPBE": -23.9}}, "in r²SCAN": {"form": "The guest is on a site of Ru, 0.0 Å from its centre.", "guest's nearest atoms' distances, Å": {"O": [1.96, 1.96, 2.04, 2.04, 2.04, 2.04]}, "guest's Bader charge, e": 2.83, "guest's Bader volume, Å³": 11.4, "quanta of the guest's vibrations, meV": [26, 29, 29], "relaxation volume, Å³": 7.2, "strain energy of the fixed cell, eV": 0.03, "atoms around the guest (x y z from it, Å)": "O 1.39 1.39 0.00; O -1.39 -1.39 0.00; O -0.89 0.89 1.60; O 0.89 -0.89 1.60; O -0.89 0.89 -1.60; O 0.89 -0.89 -1.60; Ru 0.00 0.00 3.16; Ru 0.00 0.00 -3.16; O -1.39 3.14 0.00; O -3.14 1.39 0.00; O 3.14 -1.39 0.00; O 1.39 -3.14 0.00"}}}, "notes_on_the_results": {"doubts": ["In the lowest interstitial at least one of the host's atoms has left its own site, which may take a high barrier. The values assume that such an atom stays near, though it may go off altogether and leave the guest with a vacancy. By the quicker settings, the guest in the undisturbed crystal lies about 1.1 eV higher, and would have a higher solution energy, a stronger binding to vacancies and perhaps a lower barrier, by up to that much.", "The fixed cell holds 0.25 eV of strain with the lowest interstitial, and in a larger one its energy would probably be lower by half of that or more."]}, "run_times": ["a perfect crystal, relaxed in r²SCAN in VASP, 3 runs (2 to 6 atoms): 171 to 613 s each on 32 vCPUs (AMD EPYC).", "a perfect crystal, relaxed in PBEsol in VASP, 2 runs (2 to 6 atoms): 61 to 317 s each on 32 vCPUs (AMD EPYC).", "a perfect crystal, relaxed in RPBE in VASP, 2 runs (2 to 6 atoms): 104 to 444 s each on 32 vCPUs (AMD EPYC).", "a perfect crystal, relaxed in r²SCAN+rVV10 in VASP, 2 runs (2 to 6 atoms): 169 to 562 s each on 32 vCPUs (AMD EPYC, Intel Xeon).", "a reference gas, relaxed in r²SCAN in VASP, with its vibrations, 4 runs (2 atoms): 191 to 478 s each on 16 vCPUs (AMD EPYC, Intel Xeon).", "a reference gas, relaxed in PBEsol in VASP, with its vibrations, 4 runs (2 atoms): 65 to 297 s each on 16 vCPUs (AMD EPYC).", "a reference gas, relaxed in RPBE in VASP, with its vibrations, 4 runs (2 atoms): 65 to 297 s each on 16 vCPUs (AMD EPYC).", "a reference gas, relaxed in r²SCAN+rVV10 in VASP, with its vibrations, 4 runs (2 atoms): 435 to 1,077 s each on 16 vCPUs (AMD EPYC, Intel Xeon).", "single points in r²SCAN and r²SCAN+rVV10 in VASP, with Bader charges by critic2, and r²SCAN's levels on the fine mesh, 8 runs (143 to 145 atoms): 7,766 to 18,254 s each on 32 vCPUs (AMD EPYC, Intel Xeon).", "a PBEsol single point in VASP, on the coarse mesh, 8 runs (143 to 145 atoms): 1,091 to 2,111 s each on 16 vCPUs (AMD EPYC, Intel Xeon).", "a RPBE single point in VASP, on the coarse mesh, 8 runs (143 to 145 atoms): 1,554 to 2,449 s each on 16 vCPUs (AMD EPYC, Intel Xeon).", "a search for forms and paths with the learned potential PET-MAD-S 1.6, which only proposes structures (145 atoms): 1,436 s on 8 vCPUs (AMD EPYC).", "a search for forms and paths with the learned potential PET-OMat-S 1.0, which only proposes structures (145 atoms): 744 s on 8 vCPUs (Intel Xeon).", "the choice of the next runs, with any further paths from the learned potential PET-MAD-S 1.6, 9 runs: 2 to 37 s each on 4 vCPUs (AMD EPYC, Intel Xeon).", "a r²SCAN single point in VASP, to screen a proposed structure, 38 runs (143 to 145 atoms): 909 to 4,931 s each on 16 vCPUs (AMD EPYC, Intel Xeon).", "a r²SCAN relaxation in VASP, with the guest's force constants, 7 runs (144 to 145 atoms): 3,277 to 6,901 s each on 32 vCPUs (AMD EPYC, Intel Xeon).", "a r²SCAN search for a saddle in VASP, with the guest's force constants and a descent to its ends, 4 runs (145 atoms): 2,634 to 16,206 s each on 32 vCPUs (AMD EPYC, Intel Xeon).", "a r²SCAN search for a saddle in VASP, from an elastic band, with the guest's force constants and a descent to its ends (145 atoms): 11,476 s on 32 vCPUs (Intel Xeon).", "PBEsol single points in VASP, with and without spin, 4 runs (144 to 145 atoms): 2,241 to 5,454 s each on 16 vCPUs (AMD EPYC, Intel Xeon).", "a search for single sites' forms with the learned potential PET-MAD-S 1.6, which only proposes structures, 2 runs (143 atoms): 692 to 850 s each on 4 vCPUs (AMD EPYC).", "a search for single sites' forms with the learned potential PET-OMat-S 1.0, which only proposes structures, 2 runs (143 atoms): 473 to 634 s each on 4 vCPUs (AMD EPYC).", "a r²SCAN relaxation in VASP, 2 runs (143 atoms): 1,890 to 4,060 s each on 32 vCPUs (AMD EPYC).", "a search for the guest's forms at a vacancy with the learned potential PET-MAD-S 1.6, which only proposes structures, 4 runs (144 atoms): 296 to 382 s each on 8 vCPUs (Intel Xeon).", "a search for the guest's forms at a vacancy with the learned potential PET-OMat-S 1.0, which only proposes structures, 2 runs (144 atoms): 210 to 243 s each on 8 vCPUs (AMD EPYC, Intel Xeon)."]}